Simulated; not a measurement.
{"formula": "Rh3Zn2Ga", "space_group": "P-3m1", "property": "plasma frequency and Fermi velocity", "method": {"name": "r²SCAN", "program": "The DFT code and BoltzTraP2 26.3.1", "known_error": "In our tests on 28 metals, its plasma frequencies missed the measured ones by 13% in the median and were mostly too high, most of all in the magnets Fe and FeSn, at 1.7 and 2.6 times the measured."}, "notes": ["BoltzTraP2 interpolated the bands from 2719 irreducible k-points. The sums over the Fermi surface are at 300 K, without spin–orbit coupling. The plasma frequency is Drude's, unscreened. All electrons are taken to have one mean free path λ, which isn't calculated. Correlations that make electrons heavier are left out."], "structure": {"cell": {"a": 4.225, "c": 10.346}, "sites": [["Rh", "2c", 0, 0, 0.2473], ["Rh", "2d", "1/3", "2/3", 0.0832], ["Rh", "2d", "1/3", "2/3", 0.5864], ["Zn", "1a", 0, 0, 0], ["Zn", "1b", 0, 0, 0.5], ["Zn", "2d", "1/3", "2/3", 0.3373], ["Ga", "2d", "1/3", "2/3", 0.8332]], "relaxed_in": "r²SCAN", "starting_structure": "a guess, made by putting other elements into another crystal's structure, and relaxing or resizing it with learned potentials"}, "values": {"plasma_frequency_eV": 6.14, "rms_fermi_velocity_1e5_m_per_s": 7.65, "resistivity_times_mean_free_path_1e-16_ohm_m2": 10.4, "lowest_plasma_frequency_eV": 5.73, "highest_plasma_frequency_eV": 6.33, "resistivity_times_mean_free_path_along_best_axis_1e-16_ohm_m2": 9.83, "resistivity_times_mean_free_path_along_worst_axis_1e-16_ohm_m2": 11.8}, "ground_state": {"method": "r²SCAN", "program": "dft", "energy_above_hull_meV_per_atom": 0, "magnetic_order": "none"}, "notes_on_the_results": {"notes": ["The plasma frequency is 6.33 eV in the ab plane and 5.73 along c, with a root mean square of 6.14. On their own k-mesh, these sums have 0.33 states per eV and atom at the Fermi level.", "The resistivity times λ is 9.83 × 10⁻¹⁶ Ω m² in the ab plane and 11.8 along c, with a harmonic mean of 10.4."]}, "run_times": {"this_property": ["r²SCAN single point with band energies (12 atoms, 243 k-points, bands at 68 k-points): 27 s on 4 vCPUs (Intel Xeon).", "r²SCAN single point with band energies, 10 runs (12 atoms, 243 k-points): from 15 s (bands at 320 k-points) to 32 s (bands at 906 k-points) on 16 vCPUs (Intel Xeon), summing to 4.0 min.", "BoltzTraP2, band interpolation and Boltzmann transport, 5 runs (12 atoms, 8 bands): from 11 s (68 irreducible k-points) to 53 s (2,719 irreducible k-points) on 4 vCPUs (AMD EPYC), summing to 1.8 min.", "Together these used 73 vCPU-minutes."]}}